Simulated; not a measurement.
{"property": "how strain changes a point defect's energies", "host": "α-quartz", "formula": "SiO2", "defect": "As on a site of Si paired with Mg on a site of Si", "symbol": "As_Si–Mg_Si", "method": "Plane-wave PAW DFT, in a supercell of 144 sites with one k-point away from Γ, Gaussian smearing of 0.01 eV and no symmetry, at 0 K and without vibrations, dispersion or spin–orbit coupling. Each charge starts from its own lowest site, structure and spin, which a search of many sites, rebonded shapes and random moves had found in r²SCAN and HSE06, without strain and with an older build. HSE06 relaxed the atoms to 0.005 eV/Å without strain, and to 0.01 at each strain of the series. DD-r²SCAN, r²SCAN and HSEsol each moved the atoms again, without strain. Each method has its own lattice and elastic constants, and its cutoff's middle is 510 eV in HSE06, 570 eV in DD-r²SCAN, 570 eV in r²SCAN and 570 eV in HSEsol. DD-r²SCAN is a dielectric-dependent global hybrid on r²SCAN, whose 41.7% of exact exchange is the inverse of r²SCAN's optical permittivity. G₀W₀ gives only the slope of the host's gap, on r²SCAN's orbitals and lattice and among 4×4×2 k-points, and warned that its gap or screening isn't converged. Each relaxed cell was searched for lower electronic states, with an open shell's net spin held. A strained one starts from the unstrained structure and magnetic order, so another form may come lower under strain. Dipoles come from the stress less the perfect supercell's, averaged over the defect's own symmetry. Charged formation energies have Kumagai and Oba's correction, with r²SCAN's static permittivity and its slope in the strain. Their dipoles take the band edge's own slope, in place of the program's estimated offset.", "known_error": "Against measurements, and as a share of their mean size, HSE06 missed the volumes of 12 dopants in Si, Ge, GaAs and diamond by 20% on average, the pressure shifts of 16 levels in Si, Ge, GaAs and InP by 19%, and the traceless dipoles of 6 defects in Si and diamond by 26%, with every clear sign right. Most of those levels' shifts are largely the band's own. No other host was checked, and so no oxide or nitride.", "definitions": "Strain and stress are positive in tension. The conventional cell's a lies along x and its b in the plane of x and y, and tensors are listed as xx, yy, zz, yz, xz and xy. The elastic dipole is minus the formation energy's slope in the strain, with the atoms' chemical potentials fixed. The relaxation volume is that energy's slope in the pressure, where 1 Å³ is 6.24 meV/GPa. It's the crystal's change of volume at a fixed number of sites. An atom's listed neighbours are only its nearest, and may leave out bonds that are over about a tenth longer. A charged defect's values depend on where its electrons go, and have the Fermi level tied to the valence band's top unless they name the conduction band. Where a strain splits either edge, dipoles and slopes take its mean, while the series takes the highest valence state and the lowest conduction one. Under biaxial strain the crystal is a film on the named plane with a free face, and under uniaxial stress a bar along the named direction with free sides, both by linear elasticity. Slopes are for the printed orientation under each equivalent plane or direction. The series takes at each sign the one that lowers the energy most, as if the defect could turn. Each charge is oriented and turned by itself, so the difference of two charges' printed slopes needn't be a level's. The values hold only for the printed form and its copies under the host's symmetry. Any form on an unlike site or along an unlike bond wasn't strained, though it can lie close in energy and have slopes of the other sign.", "notes": ["In this host relaxation volumes, and the slopes that follow from them, can depend on the supercell's size. In r²SCAN a larger supercell changed 5 of 14 tested states' relaxation volumes in this host by 12 to 26%.", "A charged state's volume from the pressure series' energies is rough in this host. A level that involves a strongly relaxed state can depend on the cell. ", "By the search it can also take the charge -3, +1 and +2, at which it wasn't strained.", "All the methods share a supercell and k-point that needn't have the host's symmetry. Where an unpaired electron has nearly equal orbitals to choose from, that can pick one or turn the dipole.", "DD-r²SCAN has no value for the charge 0, since an atom moved 0.41 Å from HSE06's structure.", "r²SCAN has no value for the charge 0, since an atom moved 0.40 Å from HSE06's structure."], "host_crystal": {"space_group": "P3_221", "a_b_c_Å": {"HSE06": [4.982, 4.982, 5.467], "DD-r²SCAN": [4.904, 4.904, 5.392], "r²SCAN": [4.919, 4.919, 5.416], "HSEsol": [4.932, 4.932, 5.418]}, "volume_per_atom_Å3": {"HSE06": 13.06, "DD-r²SCAN": 12.48, "r²SCAN": 12.61, "HSEsol": 12.68}, "bulk_modulus_GPa": {"HSE06": 32, "DD-r²SCAN": 36, "r²SCAN": 38, "HSEsol": 31}, "elastic_constants_in_HSE06_GPa": {"C11": 87, "C12": -3, "C13": 7, "C14": 20, "C24": -20, "C33": 94, "C44": 55, "C56": 20, "C66": 45}, "band_gap_eV": {"HSE06": 7.7, "DD-r²SCAN": 10.63, "r²SCAN": 6.61, "HSEsol": 7.73}, "gap_under_pressure_meV_per_GPa": {"HSE06": 105.0, "DD-r²SCAN": 129.0, "r²SCAN": 93.1, "HSEsol": 104.0, "G₀W₀": 77.2}, "dipole_to_add_per_unit_charge_for_the_conduction_band_in_HSE06_eV": [3.5, 3.5, 3.0, 0.0, 0.0, 0.0]}, "states": [{"charge": 0, "net_spin_μB": 1, "structure_in_HSE06": {"point_group_within_0.04_Å": "1", "in_words": "One As has 4 O at 1.61 to 1.69 Å, and lies on a site of Si, which in the perfect crystal has 4 neighbours at a mean 1.61 Å. One Mg has 4 O at 1.81 to 1.92 Å, and lies 0.34 Å from a site of Si, which in the perfect crystal has 4 neighbours at a mean 1.61 Å. The host's other largest moves are O by 0.54 Å, O by 0.46 Å, O by 0.44 Å and O by 0.37 Å. The largest moments, in μB, are 0.52 on O and 0.37 on O.", "nearest_atoms_Å": ["As -1.26 -0.29 0.93", "Mg 1.26 0.23 -0.93", "O 0.26 -0.59 0.49", "O -1.97 -1.71 1.50", "O -2.26 0.24 -0.33", "O -1.35 0.90 2.13", "O 0.45 1.69 -1.62", "O 1.65 -1.28 -2.03", "O 3.08 0.13 -0.47", "O -1.38 3.33 -2.35"]}, "Bader_charges_and_volumes_in_HSE06": "As +3.02 e and 7.3 Å³; Mg +1.76 e and 5.0 Å³; the perfect host's O -1.68 e and 18.2 Å³; the perfect host's Si +3.35 e and 2.7 Å³", "elastic_dipole_eV": {"HSE06": [6.9, 4.5, 1.0, -1.9, -2.0, -6.8], "HSEsol": [6.5, 4.5, 0.7, -2.3, -2.4, -6.5]}, "relaxation_volume_Å3": {"HSE06": 21.8, "HSEsol": 21.3}, "slopes_of_the_formation_energy": {"meV_per_%_of_biaxial_strain": {"(0 0 1)": {"HSE06": -112, "HSEsol": -108}}, "meV_per_%_of_strain_under_uniaxial_stress": {"[1 0 0]": {"HSE06": -73, "HSEsol": -69}, "[1 1 0]": {"HSE06": 11, "HSEsol": 17}, "[0 1 0]": {"HSE06": -99, "HSEsol": -92}}}}, {"charge": -1, "net_spin_μB": 0, "structure_in_HSE06": {"point_group_within_0.1_Å": "1", "in_words": "One As has 4 O at 1.61 to 1.70 Å, and lies on a site of Si, which in the perfect crystal has 4 neighbours at a mean 1.61 Å. One Mg has 4 O at 1.86 to 1.99 Å, and lies 0.28 Å from a site of Si, which in the perfect crystal has 4 neighbours at a mean 1.61 Å. The host's other largest moves are O by 0.50 Å, O by 0.45 Å, O by 0.38 Å and O by 0.35 Å.", "nearest_atoms_Å": ["As 0.87 -1.02 0.97", "Mg -0.81 1.05 -0.97", "O 0.40 0.44 0.49", "O 0.91 -2.24 -0.20", "O 2.45 -0.93 1.56", "O -0.11 -1.67 2.20", "O -1.82 2.40 -0.19", "O 0.40 1.62 -2.29", "O -1.76 -0.49 -1.43", "O -2.19 4.90 0.44", "O -2.19 -2.92 -2.20"]}, "Bader_charges_and_volumes_in_HSE06": "As +3.01 e and 7.4 Å³; Mg +1.76 e and 5.0 Å³", "elastic_dipole_eV": {"HSE06": [-1.1, 7.4, 1.2, -0.4, -0.7, 0.1], "DD-r²SCAN": [-0.5, 7.3, 1.5, -0.8, -0.8, 0.0], "r²SCAN": [-0.2, 7.5, 2.1, -0.3, -0.9, 0.2], "HSEsol": [-0.9, 6.9, 1.0, -0.7, -0.8, 0.1]}, "relaxation_volume_Å3": {"HSE06": 12.9, "DD-r²SCAN": 12.9, "r²SCAN": 13.5, "HSEsol": 12.5}, "relaxation_volume_with_the_Fermi_level_at_the_conduction_band_Å3": {"HSE06": -3.9, "DD-r²SCAN": -7.8, "r²SCAN": -1.4, "HSEsol": -4.1}, "slopes_of_the_formation_energy": {"meV_per_%_of_biaxial_strain": {"(0 0 1)": {"HSE06": -61, "DD-r²SCAN": -66, "r²SCAN": -68, "HSEsol": -58}}, "meV_per_%_of_strain_under_uniaxial_stress": {"[1 0 0]": {"HSE06": 13, "DD-r²SCAN": 13, "r²SCAN": 15, "HSEsol": 15}, "[1 1 0]": {"HSE06": -54, "DD-r²SCAN": -52, "r²SCAN": -55, "HSEsol": -50}, "[0 1 0]": {"HSE06": -47, "DD-r²SCAN": -46, "r²SCAN": -45, "HSEsol": -42}}}}], "levels": [{"transition": "(0/-1)", "above_the_valence_band_eV": {"HSE06": 2.17, "HSEsol": 2.12}, "growth_of_its_distance_from_the_valence_band_meV_per_GPa": {"HSE06": -55, "HSEsol": -55}, "growth_of_its_distance_from_the_conduction_band_meV_per_GPa": {"HSE06": 160, "HSEsol": 159}}], "agreement_of_the_methods": "Each of the defect's volumes and slopes has 2 to 4 methods. Of the 13 that aren't close to zero, they agree on every sign, and their range is a median 7% of the largest size. They agree on the order of the charges' volumes.", "series_in_HSE06": {"hydrostatic_pressure": {"volume_change_%": [-1.5, 0.0, 1.5], "pressure_GPa": [0.52, 0.0, -0.45], "band_gap_eV": [7.754, 7.702, 7.649], "charge_0": {"change_in_formation_energy_meV": [66, 0, -63], "mean_distance_from_As_to_its_4_nearest_O_Å": [1.668, 1.668, 1.668], "mean_distance_from_Mg_to_its_4_nearest_O_Å": [1.878, 1.879, 1.881]}, "charge_-1": {"change_in_formation_energy_meV": [39, 0, -38], "mean_distance_from_As_to_its_4_nearest_O_Å": [1.671, 1.672, 1.672], "mean_distance_from_Mg_to_its_4_nearest_O_Å": [1.897, 1.899, 1.901]}, "(0/-1)_above_the_valence_band_eV": [2.145, 2.171, 2.197]}, "biaxial_strain_on_(0 0 1)": {"strain_%": [-2.0, -1.0, 0.0, 1.0, 2.0], "stress_GPa": [-1.82, -0.88, 0.0, 0.78, 1.53], "volume_change_per_unit_strain": 1.85, "band_gap_eV": [7.834, 7.768, 7.702, 7.633, 7.55], "rise_of_the_valence_top_beyond_its_mean_slope_meV": [-1, -1, 0, 4, 21], "charge_0": {"change_in_formation_energy_meV": [216, 110, 0, -113, -228], "mean_distance_from_As_to_its_4_nearest_O_Å": [1.668, 1.668, 1.668, 1.668, 1.668], "mean_distance_from_Mg_to_its_4_nearest_O_Å": [1.874, 1.876, 1.879, 1.883, 1.887]}, "charge_-1": {"change_in_formation_energy_meV": [120, 60, 0, -61, -131], "mean_distance_from_As_to_its_4_nearest_O_Å": [1.671, 1.671, 1.672, 1.672, 1.672], "mean_distance_from_Mg_to_its_4_nearest_O_Å": [1.894, 1.896, 1.899, 1.902, 1.904]}, "(0/-1)_above_the_valence_band_eV": [2.075, 2.121, 2.171, 2.223, 2.268]}, "uniaxial_stress_along_[1 0 0]_unless_another_is_named": {"strain_%": [-1.0, 0.0, 1.0], "stress_GPa": [-0.8, 0.0, 0.8], "volume_change_per_unit_strain": 0.89, "band_gap_eV": [7.733, 7.702, 7.657], "rise_of_the_valence_top_beyond_its_mean_slope_meV": [0, 0, 13], "charge_0": {"direction": ["[1 1 0]", null, "[0 1 0]"], "change_in_formation_energy_meV": [-11, 0, -103], "mean_distance_from_As_to_its_4_nearest_O_Å": [1.668, 1.668, 1.668], "mean_distance_from_Mg_to_its_4_nearest_O_Å": [1.879, 1.879, 1.882]}, "charge_-1": {"direction": ["[1 0 0]", null, "[1 1 0]"], "change_in_formation_energy_meV": [-13, 0, -68], "mean_distance_from_As_to_its_4_nearest_O_Å": [1.672, 1.672, 1.672], "mean_distance_from_Mg_to_its_4_nearest_O_Å": [1.899, 1.899, 1.901]}, "(0/-1)_above_the_valence_band_eV": [2.169, 2.171, 2.207]}}, "run_times": ["HSE06 relaxation and search for lower states of the perfect supercell, in the DFT code (144 atoms): 24 s on one H200.", "HSE06 relaxation and search for lower states, in the DFT code, 2 runs (144 atoms): 27 to 54 s each on one H100.", "HSE06 relaxations and searches for lower states under strain of the perfect supercell, in the DFT code, 2 runs (144 atoms): 36 to 37 s each on one H100.", "HSE06 relaxations and searches for lower states under strain of the perfect supercell, in the DFT code, 3 runs (144 atoms): 38 to 68 s each on one H200.", "HSE06 relaxations and searches for lower states under strain, in the DFT code, 2 runs (144 atoms): 143 to 180 s each on one H100.", "DD-r²SCAN relaxation and search for lower states of the perfect supercell, in the DFT code (144 atoms): 47 s on one H200.", "DD-r²SCAN relaxation and search for lower states, in the DFT code, 2 runs (144 atoms): 57 to 99 s each on one H100.", "r²SCAN relaxation and search for lower states of the perfect supercell, in the DFT code (144 atoms): 97 s on 8 vCPUs (AMD EPYC).", "r²SCAN relaxation and search for lower states, in the DFT code, 2 runs (144 atoms): 107 to 570 s each on 8 vCPUs (AMD EPYC 9755).", "HSEsol relaxation and search for lower states of the perfect supercell, in the DFT code (144 atoms): 46 s on one H200.", "HSEsol relaxation and search for lower states, in the DFT code, 2 runs (144 atoms): 36 to 40 s each on one H100."]}